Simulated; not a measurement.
{"series": "Adsorption of the compounds MF6 on a free monolayer of h-BN", "what_changes": "the central atom M", "about": "These values are gathered from the members' own records, and the series may have further members that aren't given here. A pair of members is compared in the methods that have both. The methods disagree on it if two put it in opposite orders, each by more than any stated margin, and it's otherwise too close to tell if one is within that margin. Signs are counted likewise. A percentage is null where the mean size is within the margin. Agreement between methods doesn't show that they're right.", "quantities": [{"quantity": "adsorption energy, in eV", "methods_and_checks": ["Plane-wave PAW DFT, with one adsorbate in a periodic slab's cell. A learned potential proposed the poses, r²SCAN+rVV10 relaxed the best, and the other functionals took its lowest structure, which they relaxed again on metals and left as it was elsewhere, so another form may be lower in them. Each value is for the lowest structure found in which the adsorbate stays whole, counted from the clean slab and the free adsorbate, and is negative for binding. A member that reacted in every start, or in effect in its lowest structure, is missing. Reactions weren't searched for and no barrier was calculated, so a member with no remark on a lower product may be only metastable too. Members can also differ in their cell, as each one's coverage shows, and unlike surfaces in their slab's thickness and in how fully they're ended."], "members": [{"member": "SF6", "note": "0.7 per nm²; no bond to the surface; its class is unchecked against measurements", "r²SCAN+rVV10": -0.24, "rev-vdW-DF2": -0.19, "RPBE-D3": -0.17, "HSE06-D3": -0.2, "ωB97M-V": -0.25}, {"member": "MoF6", "note": "0.7 per nm²; no bond to the surface; its class is unchecked against measurements", "r²SCAN+rVV10": -0.31, "rev-vdW-DF2": -0.25, "RPBE-D3": -0.27, "HSE06-D3": -0.29, "ωB97M-V": -0.27}, {"member": "WF6", "note": "0.7 per nm²; no bond to the surface; its class is unchecked against measurements", "r²SCAN+rVV10": -0.28, "rev-vdW-DF2": -0.22, "RPBE-D3": -0.25, "HSE06-D3": -0.3, "ωB97M-V": -0.28}], "agreement": {"margin": 0.05, "all methods": {"on_each_member's_sign": {"agree": 3, "disagree": 0}, "on_each_pair's_order": {"agree": 0, "disagree": 0, "too_close_to_tell": 3}}, "rev-vdW-DF2 against r²SCAN+rVV10": {"on_each_member's_sign": {"agree": 3, "disagree": 0}, "on_each_pair's_order": {"agree": 1, "disagree": 0, "too_close_to_tell": 2}, "mean_difference": 0.0567, "mean_absolute_difference_as_percent_of_the_mean_size": 20.5, "mean_absolute_difference_in_changes_between_members_as_percent_of_their_mean_size": null}, "RPBE-D3 against r²SCAN+rVV10": {"on_each_member's_sign": {"agree": 3, "disagree": 0}, "on_each_pair's_order": {"agree": 1, "disagree": 0, "too_close_to_tell": 2}, "mean_difference": 0.0467, "mean_absolute_difference_as_percent_of_the_mean_size": 16.9, "mean_absolute_difference_in_changes_between_members_as_percent_of_their_mean_size": null}, "HSE06-D3 against r²SCAN+rVV10": {"on_each_member's_sign": {"agree": 3, "disagree": 0}, "on_each_pair's_order": {"agree": 1, "disagree": 0, "too_close_to_tell": 2}, "mean_difference": 0.0133, "mean_absolute_difference_as_percent_of_the_mean_size": 9.6, "mean_absolute_difference_in_changes_between_members_as_percent_of_their_mean_size": null}, "ωB97M-V against r²SCAN+rVV10": {"on_each_member's_sign": {"agree": 3, "disagree": 0}, "on_each_pair's_order": {"agree": 0, "disagree": 0, "too_close_to_tell": 3}, "mean_difference": 0.01, "mean_absolute_difference_as_percent_of_the_mean_size": 6.0, "mean_absolute_difference_in_changes_between_members_as_percent_of_their_mean_size": null}}}]}